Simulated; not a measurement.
{"formula": "LaNiCu4", "space_group": "P-6m2", "property": "plasma frequency and Fermi velocity", "method": {"name": "r²SCAN", "program": "The DFT code and BoltzTraP2 26.3.1", "known_error": "In our tests on 28 metals, its plasma frequencies missed the measured ones by 13% in the median and were mostly too high, most of all in the magnets Fe and FeSn, at 1.7 and 2.6 times the measured."}, "notes": ["BoltzTraP2 interpolated the bands from 444 irreducible k-points. The sums over the Fermi surface are at 300 K, without spin–orbit coupling. The plasma frequency is Drude's, unscreened. All electrons are taken to have one mean free path λ, which isn't calculated. Correlations that make electrons heavier are left out."], "structure": {"cell": {"a": 5.079, "c": 4.053}, "sites": [["La", "1a", 0, 0, 0], ["Ni", "1c", "1/3", "2/3", 0], ["Cu", "1e", "2/3", "1/3", 0], ["Cu", "3k", 0.4988, 0.5012, 0.5]], "relaxed_in": "r²SCAN", "starting_structure": "a guess, made by putting other elements into another crystal's structure, and relaxing or resizing it with learned potentials"}, "values": {"plasma_frequency_eV": 4.03, "rms_fermi_velocity_1e5_m_per_s": 4.49, "resistivity_times_mean_free_path_1e-16_ohm_m2": 14.7, "lowest_plasma_frequency_eV": 3.3, "highest_plasma_frequency_eV": 5.18, "resistivity_times_mean_free_path_along_best_axis_1e-16_ohm_m2": 9.62, "resistivity_times_mean_free_path_along_worst_axis_1e-16_ohm_m2": 20.1}, "ground_state": {"method": "r²SCAN", "program": "dft", "energy_above_hull_meV_per_atom": 0, "magnetic_order": "none"}, "notes_on_the_results": {"notes": ["The plasma frequency is 3.30 eV in the ab plane and 5.18 along c, with a root mean square of 4.03. On their own k-mesh, these sums have 0.46 states per eV and atom at the Fermi level.", "The resistivity times λ is 20.1 × 10⁻¹⁶ Ω m² in the ab plane and 9.62 along c, with a harmonic mean of 14.7."]}, "run_times": {"this_property": ["r²SCAN single point with band energies, 4 runs (6 atoms, 640 k-points): from 21 s (bands at 84 k-points) to 42 s (bands at 320 k-points) on 4 vCPUs (AMD EPYC), summing to 2.0 min.", "r²SCAN single point with band energies (6 atoms, 640 k-points, bands at 444 k-points): 11 s on 16 vCPUs (AMD EPYC).", "BoltzTraP2, band interpolation and Boltzmann transport, 3 runs (6 atoms, 6 bands): from 8 s (84 irreducible k-points) to 10 s (189 irreducible k-points) on 4 vCPUs (AMD EPYC), summing to 26 s.", "Together these used 13 vCPU-minutes."]}}